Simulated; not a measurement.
{"material": "Pn-3m SiC₂N₄(110) on P-3m1 HfSe₂(0001)", "family": "junctions of semiconductors and insulators", "design": {"substrate": "HfSe2", "film": "SiC2N4", "fit": 1}, "method": "One abrupt interface between two stoichiometric slabs in vacuum, at 0 K, with the film strained to the substrate. Indices are on the axes of each space group's standard setting. Each crystal was relaxed beforehand in r²SCAN+rVV10 in VASP. The learned potential PET-MAD ranked its faces and endings, and with D3 chose the arrangement, and but for magnetic metals and some other magnets set the film's thinning and inner displacements and each slab's far face, which DFT holds as they are. r²SCAN+rVV10 in our DFT code (PAW, 480 eV, dipole correction) relaxed up to 6 Å on each side of the interface, and the same atoms of each slab alone, for up to three pairs of endings. The values are those of the pair with the highest work of separation less the cost of its two cuts, which is the potential's less what the bare slabs gain in DFT. Band edges are those of the unstrained bulk crystals in HSE06, plus any spin–orbit shift from r²SCAN in VASP, lined up by the atoms' potentials in each slab's middle, and followed to the interface along any field there.", "check_against_measurements": {"summary": "The valence offsets were compared with published measurements on 103 pairs, whatever face was measured, and the conduction offsets on 40, many of them derived from measured gaps. They were 0.91 and 0.93 eV off (root mean square). Half of the valence offsets were within 0.38 eV, but 19 missed by over 1 eV, and the worst by 3.9 eV. Sorted afterwards, those with a face that is said to be made neutral by a partly filled plane, or with a warning of a field, did no better than predicting no change, and those with a gap of over 6 eV were about 1.2 eV off. The work and the dipole are unchecked. About a fifth of the library was added after this comparison: most of its magnets, ordered alloys and semimetals, every crystal of over 24 atoms, and those with Pr, Nd or a noble gas.", "properties": {"valence offset": {"bar": "missed, with a mean error in a change of 0.92 eV, against a bar of 0.35 and 1.76 for predicting no change", "least_change_taken_as_resolved": "0.95 eV"}, "conduction offset": {"bar": "missed, with a mean error in a change of 0.70 eV, against a bar of 0.35 and 1.42 for predicting no change", "least_change_taken_as_resolved": "0.95 eV"}}}, "warnings": ["Nothing tests how far the two crystals would react in time, or whether this interface could be grown. Other faces, endings or oxygen contents can give very different values."], "caution": "Some of these results are doubtful; see the notes after them.", "substrate": {"formula": "HfSe2", "space_group": "P-3m1", "lattice_lengths_A": [3.755, 3.755, 6.19], "face": "(0001)", "cells_in_the_ending": 1, "outer_planes_before_relaxing": "Se, Hf at 1.6 Å", "on_the_relaxed_bare_face": "each element's outermost atom lies at a depth of 0.0 Å for Se and 1.6 Å for Hf", "hse06_gap_eV": 1.0, "r2scan_rvv10_gap_without_spin_orbit_coupling_eV": 0.78, "spin_orbit_coupling_included": true, "bare_ionisation_energy_eV": 5.87, "bare_electron_affinity_eV": 4.87}, "film": {"formula": "SiC2N4", "space_group": "Pn-3m", "lattice_lengths_A": [6.639, 6.639, 6.639], "face": "(110)", "cells_in_the_ending": 1, "outer_planes_before_relaxing": "N, C at 1.0 Å, N at 2.0 Å (the cut goes through a plane of N₂, and leaves it partly filled, with N)", "on_the_relaxed_bare_face": "each element's outermost atom lies at a depth of 0.0 Å for N, 0.1 Å for C and 0.9 Å for Si", "note": "The lattice lengths are the unstrained crystal's, and the bare levels the strained film's.", "hse06_gap_eV": 5.56, "r2scan_rvv10_gap_without_spin_orbit_coupling_eV": 4.79, "spin_orbit_coupling_included": false, "bare_ionisation_energy_eV": 7.8, "bare_electron_affinity_eV": 2.24}, "fit": "2 cells of SiC₂N₄(110) on 10 of HfSe₂(0001), with [001] along [1-100], in 122.1 Å² and 232 atoms; the film is strained by +0.0% and −2.1% in the plane and +2.0% along its normal", "values": {"valence_offset_eV": -3.05, "conduction_offset_eV": 1.52, "work_of_separation_J_per_m2": 0.13, "shortest_distance_across_A": 2.17, "interface_dipole_eV": -1.11, "alignment": "straddling (type I), with the lower conduction edge in HfSe₂ and the higher valence edge in HfSe₂"}, "standard_errors": {"valence_offset_eV": 0.06, "conduction_offset_eV": 0.06, "interface_dipole_eV": 0.06}, "definitions": {"valence_offset_eV": "The film's valence edge less the substrate's.", "conduction_offset_eV": "The film's conduction edge less the substrate's.", "work_of_separation_J_per_m2": "The energy to part the interface into two relaxed slabs, with the film still strained.", "shortest_distance_across_A": "The shortest distance between an atom of the substrate and one of the film.", "interface_dipole_eV": "How far joining raises the film's levels against the substrate's, from where a common vacuum level puts them.", "standard_errors": "Rough allowances for tied endings, a field in a slab, charge in r²SCAN's bands or a semimetal's gap on the k-mesh. They aren't statistical, and leave out the method's own error."}, "search": ["the learned potential PET-MAD, with D3's dispersion, relaxed 32 placings, and has a work of separation of −0.20 J/m² for this one", "HfSe₂ ends, before relaxing and in one cell of its face, in Se, Hf at 1.6 Å", "SiC₂N₄ ends, before relaxing and in one cell of its face, in N, C at 1.0 Å, N at 2.0 Å (the cut goes through a plane of N₂, and leaves it partly filled, with N)"], "other_endings": [], "bonding": "shortest distance across 2.17 Å (N–Hf, the film's atom first); contacts within 1.17 times their covalent radii and 0.7 Å of both atoms' shortest: N–Hf 0.8 per nm² at 2.17 Å", "structure": {"cell_A": [[0.0, 6.503, 0.0], [-18.774, 0.0, 0.0], [0.0, 0.0, 56.0]], "symbols": "Se Hf Se Se Hf Se Se Hf Se Se Hf Se Se Hf Se Se Hf Se Se Hf Se Se Hf Se Se Hf Se Se Hf Se Se Hf Se Se Hf Se Se Hf Se Se Hf Se Se Hf Se Se Hf Se Se Hf Se Se Hf Se Se Hf Se Se Hf Se Se Hf Se Se Hf Se Se Hf Se Se Hf Se Se Hf Se Se Hf Se Se Hf Se Se Hf Se Se Hf Se Se Hf Se Se Hf Se Se Hf Se Se Hf Se Se Hf Se Se Hf Se Se Hf Se Se Hf Se Se Hf Se Se Hf Se Se Hf Se N C N Si Si C C N N N N N N C C N N Si Si C C N N N N N N C C N N Si Si C C N N N N N N C C N N Si Si C C N N N N N C N N C N Si Si C C N N N N N N C C N N Si Si C C N N N N N N C C N N Si Si C C N N N N N N C C N N Si Si C C N N N N N C N", "substrate_atoms": 120, "positions_from_the_learned_potential_A": [[-13.14, 1.08, 6.84], [-15.02, 6.5, 8.39], [-15.02, 2.17, 9.94], [-13.14, 1.08, 13.05], [-15.02, -0.0, 14.6], [-15.02, 2.17, 16.16], [-13.14, 1.08, 19.24], [-15.02, -0.0, 20.79], [-15.02, 2.17, 22.35], [-13.08, 0.96, 25.33], [-15.13, 0.01, 26.81], [-14.94, 2.11, 28.44], [-15.02, 4.33, 6.84], [-16.9, 3.25, 8.39], [-16.9, 5.42, 9.94], [-15.02, 4.34, 13.05], [-16.9, 3.25, 14.6], [-16.9, 5.42, 16.16], [-15.02, 4.34, 19.24], [-16.9, 3.25, 20.79], [-16.9, 5.42, 22.35], [-14.96, 4.3, 25.37], [-16.88, 3.26, 26.93], [-16.73, 5.4, 28.51], [-9.39, 1.08, 6.84], [-11.27, 6.5, 8.39], [-11.27, 2.17, 9.94], [-9.39, 1.08, 13.05], [-11.26, -0.0, 14.6], [-11.26, 2.17, 16.16], [-9.39, 1.08, 19.24], [-11.26, -0.0, 20.79], [-11.26, 2.17, 22.35], [-9.28, 1.11, 25.39], [-11.07, 0.02, 26.88], [-11.28, 2.12, 28.49], [-11.27, 4.33, 6.84], [-13.15, 3.25, 8.39], [-13.14, 5.42, 9.94], [-11.26, 4.34, 13.05], [-13.14, 3.25, 14.6], [-13.14, 5.42, 16.16], [-11.26, 4.34, 19.24], [-13.14, 3.25, 20.79], [-13.14, 5.42, 22.35], [-11.22, 4.31, 25.42], [-13.11, 3.04, 26.82], [-13.12, 5.37, 28.24], [-5.63, 1.08, 6.84], [-7.51, 6.5, 8.39], [-7.51, 2.17, 9.94], [-5.63, 1.08, 13.05], [-7.51, -0.0, 14.6], [-7.51, 2.17, 16.16], [-5.63, 1.08, 19.24], [-7.51, -0.0, 20.79], [-7.51, 2.17, 22.35], [-5.42, 0.99, 25.8], [-7.44, 0.01, 27.03], [-7.58, 2.13, 28.65], [-7.51, 4.33, 6.84], [-9.39, 3.25, 8.39], [-9.39, 5.42, 9.94], [-7.51, 4.34, 13.05], [-9.39, 3.25, 14.6], [-9.39, 5.42, 16.16], [-7.51, 4.34, 19.24], [-9.39, 3.25, 20.79], [-9.39, 5.42, 22.35], [-7.44, 4.31, 25.49], [-9.32, 3.26, 27.0], [-9.47, 5.4, 28.58], [-1.88, 1.08, 6.84], [-3.76, 6.5, 8.39], [-3.76, 2.17, 9.94], [-1.88, 1.08, 13.05], [-3.75, -0.0, 14.6], [-3.75, 2.17, 16.16], [-1.88, 1.08, 19.24], [-3.75, -0.0, 20.79], [-3.75, 2.17, 22.35], [-2.02, 1.0, 25.77], [-3.7, 6.42, 27.95], [-3.69, 2.43, 28.81], [-3.76, 4.33, 6.84], [-5.64, 3.25, 8.39], [-5.63, 5.42, 9.94], [-3.75, 4.34, 13.05], [-5.63, 3.25, 14.6], [-5.63, 5.42, 16.16], [-3.75, 4.34, 19.24], [-5.63, 3.25, 20.79], [-5.63, 5.42, 22.35], [-3.72, 4.51, 25.84], [-5.6, 3.23, 27.14], [-6.0, 5.28, 28.76], [-16.9, 1.08, 6.84], [-0.0, 6.5, 8.39], [-0.0, 2.17, 9.94], [-16.9, 1.08, 13.05], [0.0, 0.0, 14.6], [-0.0, 2.17, 16.16], [-16.9, 1.08, 19.24], [0.0, 0.0, 20.79], [-0.0, 2.17, 22.35], [-16.92, 1.1, 25.33], [-18.76, 0.01, 26.97], [-18.6, 2.13, 28.57], [-0.0, 4.33, 6.84], [-1.88, 3.25, 8.39], [-1.88, 5.42, 9.94], [-0.0, 4.34, 13.05], [-1.88, 3.25, 14.6], [-1.88, 5.42, 16.16], [-0.0, 4.34, 19.24], [-1.88, 3.25, 20.79], [-1.88, 5.42, 22.35], [-18.77, 4.31, 25.44], [-1.82, 3.24, 27.1], [-1.39, 5.28, 28.74], [-9.54, 4.52, 49.16], [-9.79, 4.08, 48.09], [-10.08, 3.63, 46.95], [-9.98, 2.68, 45.66], [-14.62, 0.2, 44.78], [-7.29, 1.6, 45.52], [-12.07, 0.76, 45.27], [-6.05, 1.41, 45.54], [-8.44, 1.84, 45.51], [-13.0, 0.04, 44.85], [-11.12, 1.37, 45.6], [-15.45, 5.56, 43.9], [-10.24, 3.42, 44.17], [-14.9, 4.7, 43.2], [-9.93, 4.24, 43.35], [-14.42, 3.87, 42.52], [-9.61, 5.02, 42.5], [-14.39, 2.87, 41.17], [-9.67, 6.04, 41.17], [-12.03, 1.2, 41.17], [-7.34, 1.22, 41.17], [-11.02, 0.56, 41.2], [-13.04, 1.84, 41.14], [-8.28, 0.46, 41.16], [-6.4, 1.95, 41.18], [-9.65, 5.04, 39.82], [-14.46, 3.88, 39.82], [-9.68, 4.45, 38.77], [-14.38, 4.44, 38.76], [-9.73, 3.87, 37.73], [-14.3, 5.02, 37.71], [-9.7, 2.87, 36.38], [-14.37, 6.04, 36.38], [-7.34, 1.2, 36.37], [-12.04, 1.22, 36.38], [-6.32, 0.56, 36.41], [-8.35, 1.84, 36.35], [-12.97, 0.46, 36.36], [-11.09, 1.95, 36.39], [-14.47, 5.07, 34.96], [-9.61, 3.83, 34.93], [-13.92, 4.08, 34.55], [-9.07, 4.46, 34.08], [-13.37, 3.07, 34.14], [-8.5, 5.04, 33.16], [-13.21, 2.34, 32.64], [-8.17, 0.01, 32.53], [-10.54, 1.34, 32.44], [-5.81, 1.21, 32.0], [-9.32, 1.16, 32.29], [-11.69, 1.56, 32.59], [-6.63, 0.29, 32.08], [-4.95, 2.02, 31.91], [-13.31, 3.44, 31.39], [-13.27, 4.45, 30.73], [-3.68, 6.21, 30.05], [-0.16, 4.52, 49.16], [-0.41, 4.08, 48.09], [-0.69, 3.63, 46.95], [-0.59, 2.68, 45.66], [-5.23, 0.2, 44.78], [-16.68, 1.6, 45.52], [-2.68, 0.76, 45.27], [-15.43, 1.41, 45.54], [-17.82, 1.84, 45.51], [-3.61, 0.04, 44.85], [-1.74, 1.37, 45.6], [-6.07, 5.56, 43.9], [-0.85, 3.42, 44.17], [-5.51, 4.7, 43.2], [-0.54, 4.24, 43.35], [-5.04, 3.87, 42.52], [-0.22, 5.02, 42.5], [-5.0, 2.87, 41.17], [-0.29, 6.04, 41.17], [-2.65, 1.2, 41.17], [-16.73, 1.22, 41.17], [-1.63, 0.56, 41.2], [-3.66, 1.84, 41.14], [-17.66, 0.46, 41.16], [-15.78, 1.95, 41.18], [-0.27, 5.04, 39.82], [-5.07, 3.88, 39.82], [-0.3, 4.45, 38.77], [-5.0, 4.44, 38.76], [-0.34, 3.87, 37.73], [-4.92, 5.02, 37.71], [-0.31, 2.87, 36.38], [-4.98, 6.04, 36.38], [-16.73, 1.2, 36.37], [-2.65, 1.22, 36.38], [-15.71, 0.56, 36.41], [-17.74, 1.84, 36.35], [-3.58, 0.46, 36.36], [-1.7, 1.95, 36.39], [-5.14, 5.05, 34.99], [-0.23, 3.83, 34.94], [-4.49, 4.12, 34.58], [-0.23, 4.68, 34.13], [-3.88, 3.16, 34.14], [-0.33, 5.55, 33.24], [-3.7, 3.04, 32.46], [-18.05, 0.15, 32.64], [-1.09, 1.88, 32.11], [-15.43, 0.57, 32.52], [-18.66, 1.56, 32.03], [-2.21, 2.26, 32.17], [-16.44, 6.35, 32.61], [-14.41, 1.16, 32.45], [-3.74, 4.55, 31.81], [-3.71, 5.38, 30.9], [-13.25, 5.52, 30.14]], "relaxed_positions_A": [[-13.14, 1.08, 6.84], [-15.02, 6.5, 8.39], [-15.02, 2.17, 9.94], [-13.14, 1.08, 13.05], [-15.02, 0.0, 14.6], [-15.02, 2.17, 16.16], [-13.14, 1.08, 19.24], [-15.02, 0.0, 20.79], [-15.02, 2.17, 22.35], [-13.11, 1.05, 25.34], [-14.93, -0.05, 26.93], [-14.88, 2.11, 28.5], [-15.02, 4.33, 6.84], [-16.9, 3.25, 8.39], [-16.9, 5.42, 9.94], [-15.02, 4.34, 13.05], [-16.9, 3.25, 14.6], [-16.9, 5.42, 16.16], [-15.02, 4.34, 19.24], [-16.9, 3.25, 20.79], [-16.9, 5.42, 22.35], [-14.99, 4.29, 25.39], [-16.8, 3.21, 27.01], [-16.69, 5.36, 28.59], [-9.39, 1.08, 6.84], [-11.27, 6.5, 8.39], [-11.27, 2.17, 9.94], [-9.39, 1.08, 13.05], [-11.26, 0.0, 14.6], [-11.26, 2.17, 16.16], [-9.39, 1.08, 19.24], [-11.26, 0.0, 20.79], [-11.26, 2.17, 22.35], [-9.35, 1.04, 25.28], [-11.2, -0.04, 26.84], [-11.19, 2.11, 28.43], [-11.27, 4.33, 6.84], [-13.15, 3.25, 8.39], [-13.14, 5.42, 9.94], [-11.26, 4.34, 13.05], [-13.14, 3.25, 14.6], [-13.14, 5.42, 16.16], [-11.26, 4.34, 19.24], [-13.14, 3.25, 20.79], [-13.14, 5.42, 22.35], [-11.23, 4.28, 25.3], [-13.06, 3.21, 26.89], [-13.03, 5.37, 28.46], [-5.63, 1.08, 6.84], [-7.51, 6.5, 8.39], [-7.51, 2.17, 9.94], [-5.63, 1.08, 13.05], [-7.51, 0.0, 14.6], [-7.51, 2.17, 16.16], [-5.63, 1.08, 19.24], [-7.51, 0.0, 20.79], [-7.51, 2.17, 22.35], [-5.33, 0.95, 25.71], [-7.45, -0.03, 26.81], [-7.58, 2.08, 28.47], [-7.51, 4.33, 6.84], [-9.39, 3.25, 8.39], [-9.39, 5.42, 9.94], [-7.51, 4.34, 13.05], [-9.39, 3.25, 14.6], [-9.39, 5.42, 16.16], [-7.51, 4.34, 19.24], [-9.39, 3.25, 20.79], [-9.39, 5.42, 22.35], [-7.39, 4.24, 25.34], [-9.33, 3.22, 26.84], [-9.39, 5.37, 28.37], [-1.88, 1.08, 6.84], [-3.76, 6.5, 8.39], [-3.76, 2.17, 9.94], [-1.88, 1.08, 13.05], [-3.75, 0.0, 14.6], [-3.75, 2.17, 16.16], [-1.88, 1.08, 19.24], [-3.75, 0.0, 20.79], [-3.75, 2.17, 22.35], [-1.95, 0.94, 25.86], [-3.69, 6.33, 27.97], [-3.73, 2.31, 28.84], [-3.76, 4.33, 6.84], [-5.64, 3.25, 8.39], [-5.63, 5.42, 9.94], [-3.75, 4.34, 13.05], [-5.63, 3.25, 14.6], [-5.63, 5.42, 16.16], [-3.75, 4.34, 19.24], [-5.63, 3.25, 20.79], [-5.63, 5.42, 22.35], [-3.62, 4.45, 25.87], [-5.59, 3.17, 27.04], [-6.04, 5.25, 28.61], [-16.9, 1.08, 6.84], [-0.0, 6.5, 8.39], [-0.0, 2.17, 9.94], [-16.9, 1.08, 13.05], [0.0, 0.0, 14.6], [0.0, 2.17, 16.16], [-16.9, 1.08, 19.24], [0.0, 0.0, 20.79], [0.0, 2.17, 22.35], [-16.84, 1.03, 25.44], [-18.66, -0.05, 27.04], [-18.55, 2.07, 28.68], [-0.0, 4.33, 6.84], [-1.88, 3.25, 8.39], [-1.88, 5.42, 9.94], [0.0, 4.34, 13.05], [-1.88, 3.25, 14.6], [-1.88, 5.42, 16.16], [0.0, 4.34, 19.24], [-1.88, 3.25, 20.79], [-1.88, 5.42, 22.35], [-18.73, 4.24, 25.53], [-1.77, 3.16, 27.2], [-1.37, 5.24, 28.83], [-9.75, 4.7, 49.1], [-10.0, 4.26, 48.03], [-10.28, 3.81, 46.88], [-10.18, 2.86, 45.59], [-14.82, 0.38, 44.71], [-7.49, 1.78, 45.45], [-12.27, 0.94, 45.2], [-6.25, 1.59, 45.47], [-8.64, 2.02, 45.45], [-13.2, 0.22, 44.78], [-11.33, 1.55, 45.54], [-15.66, 5.74, 43.84], [-10.44, 3.6, 44.1], [-15.1, 4.89, 43.13], [-10.13, 4.42, 43.28], [-14.63, 4.05, 42.45], [-9.81, 5.2, 42.43], [-14.59, 3.05, 41.1], [-9.88, 6.22, 41.1], [-12.24, 1.38, 41.1], [-7.55, 1.4, 41.1], [-11.22, 0.74, 41.13], [-13.25, 2.03, 41.08], [-8.48, 0.64, 41.09], [-6.6, 2.13, 41.11], [-9.86, 5.22, 39.75], [-14.66, 4.06, 39.76], [-9.89, 4.63, 38.71], [-14.58, 4.62, 38.7], [-9.93, 4.05, 37.66], [-14.51, 5.2, 37.64], [-9.9, 3.05, 36.31], [-14.57, 6.22, 36.31], [-7.54, 1.38, 36.31], [-12.24, 1.4, 36.31], [-6.53, 0.74, 36.34], [-8.55, 2.03, 36.29], [-13.17, 0.64, 36.3], [-11.29, 2.13, 36.32], [-14.75, 5.29, 34.92], [-9.88, 4.0, 34.92], [-14.13, 4.38, 34.41], [-9.04, 4.53, 34.23], [-13.56, 3.44, 33.92], [-8.25, 5.08, 33.5], [-12.99, 2.72, 32.49], [-8.86, -0.42, 32.24], [-10.87, 1.15, 32.95], [-6.62, 0.92, 31.61], [-9.69, 0.88, 32.99], [-12.06, 1.4, 32.97], [-7.56, 0.19, 31.38], [-5.66, 1.62, 31.78], [-12.1, 3.82, 31.58], [-11.07, 4.48, 31.56], [-3.75, 5.93, 30.1], [-0.36, 4.7, 49.1], [-0.61, 4.26, 48.03], [-0.89, 3.81, 46.88], [-0.79, 2.86, 45.59], [-5.44, 0.38, 44.71], [-16.88, 1.78, 45.45], [-2.88, 0.94, 45.2], [-15.64, 1.59, 45.47], [-18.03, 2.02, 45.45], [-3.81, 0.22, 44.78], [-1.94, 1.55, 45.54], [-6.27, 5.74, 43.84], [-1.06, 3.6, 44.1], [-5.71, 4.89, 43.13], [-0.75, 4.42, 43.28], [-5.24, 4.05, 42.45], [-0.43, 5.2, 42.43], [-5.21, 3.05, 41.1], [-0.49, 6.22, 41.1], [-2.85, 1.38, 41.1], [-16.93, 1.4, 41.1], [-1.83, 0.74, 41.13], [-3.86, 2.03, 41.08], [-17.87, 0.64, 41.09], [-15.99, 2.13, 41.11], [-0.47, 5.22, 39.75], [-5.27, 4.06, 39.76], [-0.5, 4.63, 38.71], [-5.2, 4.62, 38.7], [-0.55, 4.05, 37.66], [-5.12, 5.2, 37.64], [-0.51, 3.05, 36.31], [-5.18, 6.22, 36.31], [-16.93, 1.38, 36.31], [-2.85, 1.4, 36.31], [-15.91, 0.74, 36.34], [-17.94, 2.03, 36.29], [-3.79, 0.64, 36.3], [-1.91, 2.13, 36.32], [-5.24, 5.2, 34.97], [-0.41, 4.04, 34.91], [-5.03, 4.11, 34.5], [0.09, 4.81, 34.13], [-4.85, 3.0, 34.02], [0.62, 5.56, 33.33], [-4.5, 2.7, 32.36], [-18.06, 0.43, 32.41], [-1.82, 1.6, 32.29], [-15.49, 1.57, 31.97], [-19.38, 1.37, 32.26], [-2.97, 1.87, 32.35], [-16.57, 7.52, 32.15], [-14.44, 2.1, 31.78], [-4.39, 4.19, 31.67], [-4.04, 5.05, 30.86], [-10.07, 5.14, 31.46]], "largest_force_eV_per_A": 0.054}, "notes_on_the_results": {"warnings": ["The slab of SiC₂N₄ carries a field, by which its levels are put 0.42 eV higher at the interface than in its middle. The values are less sure for that.", "Alone, the slab of SiC₂N₄ has states deep in its gap, as a face that isn't fully reconstructed does. Its bare levels, the dipole and the work may therefore be far from a real surface's, and so may the line-up where the crystals hardly bond.", "The joined cell has rearranged, moving an atom of N in SiC₂N₄ by 5.6 Å, and another search could end elsewhere.", "Alone, the slab of SiC₂N₄ has rearranged, moving an atom of N by 4.3 Å, much as in the joined cell. Its bare levels are that slab's, and the work is measured against it.", "In the joined cell, through much of the slab of SiC₂N₄, some distances between neighbours have changed by about 0.9 Å beyond any strain, so it may no longer have the structure that is named."]}, "run_times": ["structure search with the learned potential PET-MAD and D3 (232 atoms): 1,726 s on 16 vCPUs (AMD EPYC).", "r²SCAN+rVV10 potentials and edges of a bulk crystal in our DFT code, 2 runs (3 to 14 atoms): 3 to 5 s each on 16 vCPUs (AMD EPYC).", "HSE06 band edges of a bulk crystal in our DFT code, 2 runs (3 to 14 atoms): 6 to 7 s each on 16 vCPUs (AMD EPYC).", "r²SCAN+rVV10 relaxation of a slab in our DFT code, 4 runs (112 to 232 atoms): 215 to 4,335 s each on 16 vCPUs (AMD EPYC, Intel Xeon).", "r²SCAN+rVV10 single point of a slab in our DFT code, 3 runs (112 to 232 atoms): 46 to 874 s each on 16 vCPUs (AMD EPYC, Intel Xeon)."]}